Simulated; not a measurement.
{"material": "R-3m Bi₂GeTe₄(0001) on P2₁/c As₂S₃(010)", "family": "junctions of semiconductors and insulators", "design": {"substrate": "As2S3", "film": "Bi2GeTe4", "fit": 1}, "method": "One abrupt interface between two stoichiometric slabs in vacuum, at 0 K, with the film strained to the substrate. Indices are on the axes of each space group's standard setting. Each crystal was relaxed beforehand in r²SCAN+rVV10 in VASP. The learned potential PET-MAD ranked its faces and endings, and with D3 chose the arrangement, and but for magnetic metals and some other magnets set the film's thinning and inner displacements and each slab's far face, which DFT holds as they are. r²SCAN+rVV10 in our DFT code (PAW, 480 eV, dipole correction) relaxed up to 6 Å on each side of the interface, and the same atoms of each slab alone, for up to three pairs of endings. The values are those of the pair with the highest work of separation less the cost of its two cuts, which is the potential's less what the bare slabs gain in DFT. Band edges are those of the unstrained bulk crystals in HSE06, plus any spin–orbit shift, lined up by the atoms' potentials in each slab's middle, and followed to the interface along any field there. The spin–orbit shifts of Bi₂GeTe₄ are HSE06's own, on that build. They're how far the whole zone's edges move, against the mean potential, when the coupling is turned on. The spin–orbit shifts of As₂S₃ are from r²SCAN in VASP.", "check_against_measurements": {"summary": "The valence offsets were compared with published measurements on 103 pairs, whatever face was measured, and the conduction offsets on 40, many of them derived from measured gaps. They were 0.91 and 0.93 eV off (root mean square). Half of the valence offsets were within 0.38 eV, but 19 missed by over 1 eV, and the worst by 3.9 eV. Sorted afterwards, those with a face that is said to be made neutral by a partly filled plane, or with a warning of a field, did no better than predicting no change, and those with a gap of over 6 eV were about 1.2 eV off. The work and the dipole are unchecked. About a fifth of the library was added after this comparison: most of its magnets, ordered alloys and semimetals, every crystal of over 24 atoms, and those with Pr, Nd or a noble gas.", "properties": {"valence offset": {"bar": "missed, with a mean error in a change of 0.92 eV, against a bar of 0.35 and 1.76 for predicting no change", "least_change_taken_as_resolved": "0.95 eV"}, "conduction offset": {"bar": "missed, with a mean error in a change of 0.70 eV, against a bar of 0.35 and 1.42 for predicting no change", "least_change_taken_as_resolved": "0.95 eV"}}}, "known_limit": "Our DFT code often warns that a k-mesh, which is shifted off Γ, lacks the crystal's symmetry. For 107 bulk crystals with that warning, the HSE06 gaps were within 0.1 eV of VASP's. Its effect on the slabs is untested.", "warnings": ["Nothing tests how far the two crystals would react in time, or whether this interface could be grown. Other faces, endings or oxygen contents can give very different values."], "caution": "Some of these results are doubtful; see the notes after them.", "substrate": {"formula": "As2S3", "space_group": "P2_1/c", "lattice_lengths_A": [4.258, 9.609, 12.206], "face": "(010)", "cells_in_the_ending": 1, "outer_planes_before_relaxing": "S₂, As₂S at 0.9 Å, As₂S at 2.0 Å, S₂ at 2.7 Å", "on_the_relaxed_bare_face": "each element's outermost atom lies at a depth of 0.0 Å for S and 0.7 Å for As", "hse06_gap_eV": 2.68, "r2scan_rvv10_gap_without_spin_orbit_coupling_eV": 2.06, "spin_orbit_coupling_included": true, "bare_ionisation_energy_eV": 6.29, "bare_electron_affinity_eV": 3.61}, "film": {"formula": "Bi2GeTe4", "space_group": "R-3m", "lattice_lengths_A": [4.333, 4.333, 42.277], "face": "(0001)", "cells_in_the_ending": 1, "outer_planes_before_relaxing": "Te, Bi at 1.7 Å", "on_the_relaxed_bare_face": "each element's outermost atom lies at a depth of 0.0 Å for Te, 1.7 Å for Bi and 5.5 Å for Ge", "note": "The lattice lengths are the unstrained crystal's, and the bare levels the strained film's.", "hse06_gap_eV": 0.11, "r2scan_rvv10_gap_without_spin_orbit_coupling_eV": 0.88, "spin_orbit_coupling_included": true, "bare_ionisation_energy_eV": 5.14, "bare_electron_affinity_eV": 5.03}, "fit": "6 cells of Bi₂GeTe₄(0001) on 2 of As₂S₃(010), with [1-210] along [100], in 97.7 Å² and 164 atoms; the film is strained by +1.9% and −1.8% in the plane and +0.5% along its normal", "values": {"valence_offset_eV": 1.04, "conduction_offset_eV": -1.53, "work_of_separation_J_per_m2": 0.26, "shortest_distance_across_A": 3.38, "interface_dipole_eV": -0.1, "alignment": "straddling (type I), with the lower conduction edge in Bi₂GeTe₄ and the higher valence edge in Bi₂GeTe₄"}, "standard_errors": {}, "definitions": {"valence_offset_eV": "The film's valence edge less the substrate's.", "conduction_offset_eV": "The film's conduction edge less the substrate's.", "work_of_separation_J_per_m2": "The energy to part the interface into two relaxed slabs, with the film still strained.", "shortest_distance_across_A": "The shortest distance between an atom of the substrate and one of the film.", "interface_dipole_eV": "How far joining raises the film's levels against the substrate's, from where a common vacuum level puts them."}, "search": ["the learned potential PET-MAD, with D3's dispersion, relaxed 32 placings, and has a work of separation of 0.26 J/m² for this one", "As₂S₃ ends, before relaxing and in one cell of its face, in S₂, As₂S at 0.9 Å, As₂S at 2.0 Å, S₂ at 2.7 Å", "Bi₂GeTe₄ ends, before relaxing and in one cell of its face, in Te, Bi at 1.7 Å"], "other_endings": [], "bonding": "shortest distance across 3.38 Å (Te–S, the film's atom first); contacts within 1.17 times their covalent radii and 0.7 Å of both atoms' shortest: none", "structure": {"cell_A": [[4.258, 0.0, 0.0], [-0.177, 22.943, 0.0], [0.0, 0.0, 60.48]], "symbols": "S S As As S S As As S S S S As As S S As As S S S S As As S S As As S S S S As As S S As As S S S S As As S S As As S S S S As As S S As As S S S S As As S S As As S S S S As As S S As As S S Te Bi Te Ge Te Bi Te Te Bi Te Ge Te Bi Te Te Bi Te Ge Te Bi Te Te Bi Te Ge Te Bi Te Te Bi Te Ge Te Bi Te Te Bi Te Ge Te Bi Te Te Bi Te Ge Te Bi Te Te Bi Te Ge Te Bi Te Te Bi Te Ge Te Bi Te Te Bi Te Ge Te Bi Te Te Bi Te Ge Te Bi Te Te Bi Te Ge Te Bi Te", "substrate_atoms": 80, "positions_from_the_learned_potential_A": [[0.11, 9.72, 7.58], [0.16, 4.65, 7.68], [1.6, 11.31, 8.26], [1.66, 3.08, 8.36], [2.47, 7.18, 8.58], [0.38, 1.44, 9.3], [3.75, 8.82, 9.56], [3.77, 5.61, 9.62], [2.23, 10.38, 10.21], [2.28, 4.01, 10.33], [2.02, 7.48, 12.39], [2.08, 1.14, 12.57], [0.55, 5.89, 13.12], [0.57, 2.69, 13.24], [3.93, 10.07, 13.39], [1.84, 4.33, 14.22], [2.65, 8.43, 14.37], [2.72, 0.15, 14.49], [4.16, 6.88, 15.04], [4.2, 1.75, 15.22], [-0.03, 9.72, 17.19], [0.0, 4.6, 17.37], [1.45, 11.32, 17.92], [1.51, 3.04, 18.05], [2.33, 7.14, 18.19], [0.24, 1.4, 19.03], [3.6, 8.78, 19.17], [3.62, 5.58, 19.29], [2.09, 10.33, 19.84], [2.14, 3.99, 20.02], [1.83, 7.56, 22.1], [1.88, 1.06, 22.21], [0.37, 5.9, 22.68], [0.38, 2.68, 22.71], [3.74, 10.04, 23.24], [1.68, 4.33, 23.66], [2.46, 8.36, 24.13], [2.52, 0.27, 24.23], [3.97, 6.72, 24.68], [4.0, 1.93, 24.75], [0.02, 21.19, 7.58], [0.07, 16.12, 7.68], [1.51, 22.79, 8.26], [1.57, 14.55, 8.36], [2.38, 18.65, 8.58], [0.29, 12.91, 9.3], [3.66, 20.29, 9.56], [3.68, 17.08, 9.62], [2.14, 21.86, 10.21], [2.2, 15.48, 10.33], [1.94, 18.96, 12.39], [1.99, 12.61, 12.57], [0.46, 17.36, 13.12], [0.48, 14.16, 13.24], [3.84, 21.54, 13.39], [1.75, 15.81, 14.22], [2.57, 19.9, 14.37], [2.64, 11.62, 14.49], [4.08, 18.35, 15.04], [4.11, 13.22, 15.22], [-0.12, 21.2, 17.19], [-0.08, 16.07, 17.37], [1.36, 22.79, 17.92], [1.43, 14.52, 18.05], [2.24, 18.61, 18.19], [0.15, 12.87, 19.03], [3.51, 20.25, 19.17], [3.53, 17.06, 19.29], [2.0, 21.8, 19.84], [2.06, 15.46, 20.02], [1.72, 18.99, 22.16], [1.77, 12.57, 22.25], [0.24, 17.39, 22.85], [0.26, 14.15, 22.89], [3.65, 21.57, 23.26], [1.53, 15.8, 23.88], [2.33, 19.92, 24.15], [2.4, 11.64, 24.22], [3.83, 18.32, 24.81], [3.88, 13.26, 24.88], [3.88, 21.11, 52.9], [4.03, 0.69, 51.16], [1.72, 22.32, 49.06], [3.86, 21.01, 47.42], [4.01, 0.6, 45.77], [1.72, 22.26, 43.67], [3.85, 20.96, 41.92], [4.02, 0.67, 38.74], [1.73, 22.31, 37.0], [3.86, 21.02, 34.91], [1.74, 19.74, 33.26], [1.72, 22.25, 31.62], [3.84, 20.91, 29.55], [1.73, 19.64, 27.8], [1.89, 1.99, 52.9], [1.87, 4.51, 51.16], [4.0, 3.2, 49.06], [1.88, 1.89, 47.42], [1.85, 4.43, 45.77], [3.99, 3.14, 43.67], [1.87, 1.84, 41.92], [1.87, 4.49, 38.74], [4.0, 3.19, 37.0], [1.88, 1.91, 34.91], [4.02, 0.62, 33.26], [3.98, 3.13, 31.6], [1.86, 1.83, 29.51], [3.99, 0.45, 27.81], [3.99, 5.82, 52.9], [3.97, 8.34, 51.16], [1.84, 7.03, 49.06], [3.98, 5.72, 47.42], [3.95, 8.25, 45.77], [1.84, 6.96, 43.67], [3.97, 5.67, 41.92], [3.96, 8.31, 38.74], [1.84, 7.02, 37.0], [3.98, 5.73, 34.91], [1.86, 4.44, 33.26], [1.83, 6.94, 31.61], [3.96, 5.63, 29.47], [1.84, 4.33, 27.72], [1.83, 9.64, 52.9], [1.81, 12.16, 51.16], [3.94, 10.85, 49.06], [1.82, 9.54, 47.42], [1.79, 12.08, 45.77], [3.93, 10.79, 43.67], [1.81, 9.49, 41.92], [1.81, 12.14, 38.74], [3.94, 10.84, 37.0], [1.82, 9.55, 34.91], [3.96, 8.26, 33.26], [3.92, 10.78, 31.64], [1.82, 9.48, 29.56], [3.93, 8.22, 27.8], [3.93, 13.47, 52.9], [3.91, 15.98, 51.16], [1.78, 14.67, 49.06], [3.92, 13.36, 47.42], [3.89, 15.9, 45.77], [1.78, 14.61, 43.67], [3.91, 13.32, 41.92], [3.91, 15.96, 38.74], [1.79, 14.66, 37.0], [3.92, 13.38, 34.91], [1.8, 12.09, 33.26], [1.78, 14.6, 31.62], [3.91, 13.31, 29.52], [1.79, 11.99, 27.81], [1.78, 17.29, 52.9], [1.75, 19.81, 51.16], [3.88, 18.5, 49.06], [1.76, 17.19, 47.42], [1.73, 19.72, 45.77], [3.88, 18.43, 43.67], [1.75, 17.14, 41.92], [1.75, 19.79, 38.74], [3.89, 18.49, 37.0], [1.76, 17.2, 34.91], [3.9, 15.91, 33.26], [3.87, 18.4, 31.64], [1.75, 17.09, 29.5], [3.88, 15.8, 27.76]], "relaxed_positions_A": [[0.11, 9.72, 7.58], [0.16, 4.65, 7.68], [1.6, 11.31, 8.26], [1.66, 3.08, 8.36], [2.47, 7.18, 8.58], [0.38, 1.44, 9.3], [3.75, 8.82, 9.56], [3.77, 5.61, 9.62], [2.23, 10.38, 10.21], [2.28, 4.01, 10.33], [2.02, 7.48, 12.39], [2.08, 1.14, 12.57], [0.55, 5.89, 13.12], [0.57, 2.69, 13.24], [3.93, 10.07, 13.39], [1.84, 4.33, 14.22], [2.65, 8.43, 14.37], [2.72, 0.15, 14.49], [4.16, 6.88, 15.04], [4.2, 1.75, 15.22], [-0.03, 9.72, 17.19], [0.0, 4.6, 17.37], [1.45, 11.32, 17.92], [1.51, 3.04, 18.05], [2.33, 7.14, 18.19], [0.24, 1.4, 19.03], [3.6, 8.78, 19.17], [3.62, 5.58, 19.29], [2.09, 10.33, 19.84], [2.14, 3.99, 20.02], [1.83, 7.57, 22.09], [1.89, 1.07, 22.22], [0.38, 5.91, 22.68], [0.39, 2.69, 22.72], [3.75, 10.05, 23.2], [1.68, 4.33, 23.69], [2.48, 8.37, 24.12], [2.53, 0.27, 24.23], [3.97, 6.74, 24.68], [4.02, 1.92, 24.76], [0.02, 21.19, 7.58], [0.07, 16.12, 7.68], [1.51, 22.79, 8.26], [1.57, 14.55, 8.36], [2.38, 18.65, 8.58], [0.29, 12.91, 9.3], [3.66, 20.29, 9.56], [3.68, 17.08, 9.62], [2.14, 21.86, 10.21], [2.2, 15.48, 10.33], [1.94, 18.96, 12.39], [1.99, 12.61, 12.57], [0.46, 17.36, 13.12], [0.48, 14.16, 13.24], [3.84, 21.54, 13.39], [1.75, 15.81, 14.22], [2.57, 19.9, 14.37], [2.64, 11.62, 14.49], [4.08, 18.35, 15.04], [4.11, 13.22, 15.22], [-0.12, 21.2, 17.19], [-0.08, 16.07, 17.37], [1.36, 22.79, 17.92], [1.43, 14.52, 18.05], [2.24, 18.61, 18.19], [0.15, 12.87, 19.03], [3.51, 20.25, 19.17], [3.53, 17.06, 19.29], [2.0, 21.8, 19.84], [2.06, 15.46, 20.02], [1.72, 19.0, 22.15], [1.77, 12.59, 22.24], [0.25, 17.39, 22.86], [0.27, 14.16, 22.89], [3.65, 21.57, 23.23], [1.53, 15.8, 23.9], [2.34, 19.93, 24.14], [2.41, 11.65, 24.2], [3.84, 18.32, 24.81], [3.88, 13.26, 24.88], [3.88, 21.12, 52.91], [4.03, 0.69, 51.17], [1.73, 22.32, 49.06], [3.86, 21.01, 47.43], [4.01, 0.61, 45.78], [1.72, 22.26, 43.68], [3.85, 20.97, 41.93], [4.03, 0.67, 38.75], [1.73, 22.31, 37.01], [3.86, 21.03, 34.91], [1.75, 19.74, 33.26], [1.72, 22.25, 31.61], [3.84, 20.91, 29.55], [1.72, 19.63, 27.79], [1.9, 2.0, 52.91], [1.87, 4.52, 51.17], [4.0, 3.21, 49.06], [1.88, 1.89, 47.43], [1.85, 4.43, 45.78], [4.0, 3.14, 43.68], [1.87, 1.85, 41.93], [1.87, 4.49, 38.75], [4.01, 3.19, 37.01], [1.88, 1.91, 34.91], [4.02, 0.62, 33.26], [3.98, 3.13, 31.58], [1.87, 1.83, 29.5], [3.99, 0.44, 27.8], [4.0, 5.82, 52.91], [3.97, 8.34, 51.17], [1.85, 7.03, 49.06], [3.98, 5.72, 47.43], [3.95, 8.25, 45.78], [1.84, 6.97, 43.68], [3.97, 5.67, 41.93], [3.97, 8.32, 38.75], [1.85, 7.02, 37.01], [3.98, 5.73, 34.91], [1.86, 4.44, 33.26], [1.83, 6.93, 31.59], [3.96, 5.63, 29.46], [1.84, 4.32, 27.71], [1.84, 9.65, 52.91], [1.81, 12.16, 51.17], [3.94, 10.85, 49.06], [1.82, 9.54, 47.43], [1.8, 12.08, 45.78], [3.94, 10.79, 43.68], [1.81, 9.5, 41.93], [1.81, 12.14, 38.75], [3.95, 10.84, 37.01], [1.82, 9.56, 34.91], [3.96, 8.27, 33.26], [3.92, 10.78, 31.62], [1.82, 9.49, 29.56], [3.93, 8.22, 27.79], [3.94, 13.47, 52.91], [3.91, 15.99, 51.17], [1.79, 14.68, 49.06], [3.92, 13.37, 47.43], [3.89, 15.9, 45.78], [1.78, 14.61, 43.68], [3.91, 13.32, 41.93], [3.91, 15.96, 38.75], [1.79, 14.67, 37.01], [3.92, 13.38, 34.91], [1.8, 12.09, 33.26], [1.78, 14.6, 31.61], [3.91, 13.32, 29.52], [1.79, 11.98, 27.8], [1.78, 17.29, 52.91], [1.75, 19.81, 51.17], [3.89, 18.5, 49.06], [1.76, 17.19, 47.43], [1.74, 19.73, 45.78], [3.88, 18.44, 43.68], [1.75, 17.14, 41.93], [1.75, 19.79, 38.75], [3.89, 18.49, 37.01], [1.76, 17.2, 34.91], [3.9, 15.92, 33.26], [3.88, 18.4, 31.62], [1.75, 17.1, 29.49], [3.88, 15.8, 27.75]], "largest_force_eV_per_A": 0.017}, "notes_on_the_results": {"warnings": ["Spin–orbit coupling may close or invert Bi₂GeTe₄'s gap, so its edges may be out by a few tenths of an eV.", "The comparison with measurements had no search of the whole zone, and took every spin–orbit shift from r²SCAN, so it doesn't test how the edges of Bi₂GeTe₄ are found here."]}, "run_times": ["structure search with the learned potential PET-MAD and D3 (164 atoms): 276 s on 16 vCPUs (AMD EPYC).", "r²SCAN+rVV10 potentials and edges of a bulk crystal in our DFT code, 2 runs (7 to 20 atoms): 7 to 8 s each on 16 vCPUs (AMD EPYC).", "HSE06 band edges of a bulk crystal in our DFT code, 2 runs (7 to 20 atoms): 14 to 20 s each on 16 vCPUs (AMD EPYC).", "r²SCAN+rVV10 relaxation of a slab in our DFT code, 3 runs (80 to 164 atoms): 83 to 1,442 s each on 16 vCPUs (AMD EPYC, Intel Xeon).", "r²SCAN+rVV10 single point of a slab in our DFT code (164 atoms): 559 s on 60 vCPUs (Intel Xeon).", "r²SCAN+rVV10 single point of a slab in our DFT code, 2 runs (80 to 84 atoms): 81 to 164 s each on 16 vCPUs (Intel Xeon).", "HSE06 band edges of As₂S₃, at listed points and over the zone, in our DFT code (20 atoms): 34 s on 16 vCPUs (AMD EPYC).", "HSE06 band edges of Bi₂GeTe₄, at listed points and over the zone, in our DFT code (7 atoms): 21 s on 16 vCPUs (Intel Xeon).", "HSE06 band edges of Bi₂GeTe₄ over the zone, without and with spin–orbit coupling, each started from r²SCAN, in our DFT code (7 atoms): 93 s on 16 vCPUs (Intel Xeon)."]}